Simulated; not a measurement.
{"formula": "LiGd3SiS7", "space_group": "P6_3", "property": "band gap", "method": {"name": "HSE06, without phonons or spin–orbit coupling", "program": "dft", "known_error": "In our tests on 150 semiconductors to which it gave 1 to 4 eV, HSE06 missed the measured gap by 0.3 eV on average, and was up to about 1 eV too narrow in ionic ones."}, "notes": ["The least direct gap is taken within one spin.", "HSE06's band edges were sought on its k-mesh, at points where the ground state's bands lie at or near their edges, and where its own levels pointed to a narrower gap. So a place that symmetry doesn't fix is usually taken from those bands, and is only rough.", "HSE06 with spin–orbit coupling isn't set up here for magnets.", "Coordinates of k are in the reciprocal axes of the conventional cell.", "The remaining notes are on the crystal's structure and ground state.", "r²SCAN can choose the wrong magnetic order, or give one to a crystal that really has none."], "caution": "The crystal's structure or ground state is in some doubt; see the notes after the results.", "structure": {"cell": {"a": 9.949, "c": 5.706}, "sites": [["Li", "2a", 0, 0, 0], ["Gd", "6c", 0.1286, 0.358, 0.2695], ["Si", "2b", "1/3", "2/3", 0.8563], ["S", "2b", "1/3", "2/3", 0.4887], ["S", "6c", 0.0896, 0.2471, 0.7396], ["S", "6c", 0.1083, 0.5854, 1.0024]], "relaxed_in": "r²SCAN", "starting_structure": "a guess, made by putting other elements into another crystal's structure, and relaxing or resizing it with learned potentials"}, "values": {"band_gap_eV": 2.92, "gap_type": "indirect", "valence_top_at": "Γ", "conduction_bottom_at": "near k = (0.3, 0.33, 0)", "least_direct_gap_eV": 3.0, "least_direct_gap_at": "near k = (0.2, 0.4, 0)", "band_gap_with_spin_orbit_eV": null}, "ground_state": {"method": "r²SCAN", "program": "dft", "energy_above_hull_meV_per_atom": 0, "band_gap_eV": 2.33, "magnetic_order": "ferrimagnetic", "kind_of_order_is_decided_in_this_method": false}, "notes_on_the_results": {"notes": ["Both edges belong to the majority spin.", "The remaining notes are on the crystal's structure and ground state.", "The magnetic order is undecided, since the lowest states are too close to rank with confidence."]}, "run_times": {"this_property": ["HSE06 single point with band energies (24 atoms, 36 k-points, bands at 8 k-points, spin-polarised): 94 s on 32 vCPUs (Intel Xeon)."]}}